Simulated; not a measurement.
{"formula": "Ti2Mn2Sn", "space_group": "Cmmm", "property": "Bader charges", "method": {"name": "r²SCAN, with Bader's analysis of the density", "program": "our DFT code", "known_error": "In our tests on over 100 crystals, our DFT code's and VASP's mean charges of an element differed by 0.01 e in the median, and by about 0.3 e at most, in perchlorates, where our DFT code's match a calculation with all the electrons."}, "notes": ["A Bader charge is not an oxidation state: in a salt it's usually smaller, and in an alloy it also counts how the atoms share the space.", "Our own script averages the atoms' charges, and gives any maximum of the density on a bond between two like atoms of a non-metal or metalloid to those atoms.", "Electrons between the atoms, as in an electride, count as an atom's unless the density has a maximum there.", "The values leave out spin–orbit coupling.", "The remaining notes are on the crystal's structure and ground state.", "r²SCAN can give a metal moments that are too large, or that the real one lacks, and can choose the wrong order.", "r²SCAN's large moments on Mn made several metals' volumes over 5% too large in our tests."], "values": {"mean_charges_e": {"Ti": 1.09, "Mn": -0.66, "Sn": -0.87}, "mean_basin_volumes_Å3": {"Ti": 12.5, "Mn": 16.8, "Sn": 27.7}}, "structure": {"cell": {"a": 4.047, "b": 13.606, "c": 3.134}, "sites": [["Ti", "4i", 0, 0.1366, 0], ["Mn", "4j", 0, 0.3051, 0.5], ["Sn", "2c", 0.5, 0, 0.5]], "relaxed_in": "r²SCAN", "starting_structure": "a guess, made by putting other elements into a known structure and scaling its cell"}, "ground_state": {"method": "r²SCAN", "program": "our DFT code", "energy_above_hull_meV_per_atom": 166, "magnetic_order": "ferrimagnetic"}, "notes_on_the_results": {"notes": ["The remaining notes are on the crystal's structure and ground state.", "The search of magnetic orders also led to another form, with space group Cmmm and 17.34 Å³ per atom, which is 30 meV per atom lower, and which the energy above the hull doesn't count."]}, "run_times": {"this_property": ["Our DFT code, r²SCAN single point with Bader charges (5 atoms, 960 k-points, spin-polarised): 87 s on 4 vCPUs (AMD EPYC)."]}}